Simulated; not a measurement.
{"material": "Pnma La₂TiO₅(001) on Cmce BaB₂Se₆(001)", "family": "junctions of semiconductors and insulators", "design": {"substrate": "BaB2Se6", "film": "La2TiO5", "fit": 1}, "method": "One abrupt interface between two stoichiometric slabs in vacuum, at 0 K, with the film strained to the substrate. Indices are on the axes of each space group's standard setting. Each crystal was relaxed beforehand in r²SCAN+rVV10 in VASP. The learned potential PET-MAD ranked its faces and endings, and with D3 chose the arrangement, and but for magnetic metals and some other magnets set the film's thinning and inner displacements and each slab's far face, which DFT holds as they are. r²SCAN+rVV10 in our DFT code (PAW, 480 eV, dipole correction) relaxed up to 6 Å on each side of the interface, and the same atoms of each slab alone, for up to three pairs of endings. The values are those of the pair with the highest work of separation less the cost of its two cuts, which is the potential's less what the bare slabs gain in DFT. Band edges are those of the unstrained bulk crystals in HSE06, plus any spin–orbit shift from r²SCAN in VASP, lined up by the atoms' potentials in each slab's middle, and followed to the interface along any field there.", "check_against_measurements": {"summary": "The valence offsets were compared with published measurements on 103 pairs, whatever face was measured, and the conduction offsets on 40, many of them derived from measured gaps. They were 0.91 and 0.93 eV off (root mean square). Half of the valence offsets were within 0.38 eV, but 19 missed by over 1 eV, and the worst by 3.9 eV. Sorted afterwards, those with a face that is said to be made neutral by a partly filled plane, or with a warning of a field, did no better than predicting no change, and those with a gap of over 6 eV were about 1.2 eV off. The work and the dipole are unchecked. About a fifth of the library was added after this comparison: most of its magnets, ordered alloys and semimetals, every crystal of over 24 atoms, and those with Pr, Nd or a noble gas.", "properties": {"valence offset": {"bar": "missed, with a mean error in a change of 0.92 eV, against a bar of 0.35 and 1.76 for predicting no change", "least_change_taken_as_resolved": "0.95 eV"}, "conduction offset": {"bar": "missed, with a mean error in a change of 0.70 eV, against a bar of 0.35 and 1.42 for predicting no change", "least_change_taken_as_resolved": "0.95 eV"}}}, "warnings": ["Only those faces of La₂TiO₅ that have small cells were tried, so it may have one of lower energy.", "Nothing tests how far the two crystals would react in time, or whether this interface could be grown. Other faces, endings or oxygen contents can give very different values."], "substrate": {"formula": "BaB2Se6", "space_group": "Cmce", "lattice_lengths_A": [11.283, 7.697, 10.299], "face": "(001)", "cells_in_the_ending": 1, "outer_planes_before_relaxing": "Se, Se₂ at 0.5 Å, BaB₂ at 1.4 Å, Se₂ at 2.4 Å", "on_the_relaxed_bare_face": "each element's outermost atom lies at a depth of 0.0 Å for Se, 1.4 Å for B and 1.7 Å for Ba", "hse06_gap_eV": 2.59, "r2scan_rvv10_gap_without_spin_orbit_coupling_eV": 1.95, "spin_orbit_coupling_included": true, "bare_ionisation_energy_eV": 6.03, "bare_electron_affinity_eV": 3.44}, "film": {"formula": "La2TiO5", "space_group": "Pnma", "lattice_lengths_A": [10.996, 3.919, 11.378], "face": "(001)", "cells_in_the_ending": 1, "outer_planes_before_relaxing": "O, La at 0.3 Å, TiO₂ at 1.0 Å, O at 1.5 Å", "on_the_relaxed_bare_face": "each element's outermost atom lies at a depth of 0.0 Å for O, 0.2 Å for La and 0.9 Å for Ti", "note": "The lattice lengths are the unstrained crystal's, and the bare levels the strained film's.", "hse06_gap_eV": 5.09, "r2scan_rvv10_gap_without_spin_orbit_coupling_eV": 3.82, "spin_orbit_coupling_included": true, "bare_ionisation_energy_eV": 6.2, "bare_electron_affinity_eV": 1.11}, "fit": "2 cells of La₂TiO₅(001) on 2 of BaB₂Se₆(001), with [010] along [010], in 86.8 Å² and 200 atoms; the film is strained by +2.6% and −1.8% in the plane and −0.2% along its normal", "values": {"valence_offset_eV": -0.61, "conduction_offset_eV": 1.9, "work_of_separation_J_per_m2": 0.33, "shortest_distance_across_A": 3.03, "interface_dipole_eV": -0.44, "alignment": "straddling (type I), with the lower conduction edge in BaB₂Se₆ and the higher valence edge in BaB₂Se₆"}, "standard_errors": {}, "definitions": {"valence_offset_eV": "The film's valence edge less the substrate's.", "conduction_offset_eV": "The film's conduction edge less the substrate's.", "work_of_separation_J_per_m2": "The energy to part the interface into two relaxed slabs, with the film still strained.", "shortest_distance_across_A": "The shortest distance between an atom of the substrate and one of the film.", "interface_dipole_eV": "How far joining raises the film's levels against the substrate's, from where a common vacuum level puts them."}, "search": ["the learned potential PET-MAD, with D3's dispersion, relaxed 48 placings of 3 pairs of endings, and has a work of separation of 0.42 J/m² for this one", "BaB₂Se₆ ends, before relaxing and in one cell of its face, in Se, Se₂ at 0.5 Å, BaB₂ at 1.4 Å, Se₂ at 2.4 Å", "La₂TiO₅ ends, before relaxing and in one cell of its face, in O, La at 0.3 Å, TiO₂ at 1.0 Å, O at 1.5 Å"], "other_endings": ["in the same DFT with La₂TiO₅ ending in O, La at 0.5 Å, O at 0.8 Å, TiO at 2.6 Å (the cut goes through a plane of TiO₂, and leaves it partly filled, with O), which ranks 0.08 J/m² behind: valence offset −1.03 eV, conduction offset +1.48 eV, dipole −1.32 eV and work of separation 0.39 J/m², with a bare ionisation energy of 5.74 eV for La₂TiO₅ and O–Ba nearest across (its joined cell's furthest atom, of O, moved 2.00 Å; less sure, for a rearranged joined cell)", "in the same DFT with La₂TiO₅ ending in La, O at 0.3 Å, TiO₂ at 2.0 Å, O at 2.6 Å, which ranks 0.25 J/m² behind: valence offset +1.25 eV, conduction offset +3.76 eV, dipole −0.34 eV and work of separation 0.22 J/m², with a bare ionisation energy of 4.44 eV for La₂TiO₅ and O–Se nearest across (its joined cell's furthest atom, of O, moved 0.43 Å)"], "bonding": "shortest distance across 3.03 Å (Ti–Se, the film's atom first); contacts within 1.17 times their covalent radii and 0.7 Å of both atoms' shortest: Ti–Se 1.2 per nm² at 3.03 Å, La–Se 4.6 per nm² at 3.16–3.76 Å", "structure": {"cell_A": [[-4.338, 6.359, 0.0], [-9.321, -6.359, 0.0], [0.0, 0.0, 56.0]], "symbols": "Se Se Se Ba B B Se Se Se Se Se Se Ba B B Se Se Se Se Se Se Ba B B Se Se Se Se Se Se Ba B B Se Se Se Se Se Se Ba B B Se Se Se Se Se Se Ba B B Se Se Se Se Se Se Ba B B Se Se Se Se Se Se Ba B B Se Se Se O La O O Ti O La O O La O Ti O O La O O La O O Ti O La O O La O Ti O O La O O La O O Ti O La O O La O Ti O O La O O La O O Ti O La O O La O Ti O O La O O La O O Ti O La O O La O Ti O O La O O La O O Ti O La O O La O Ti O O La O O La O O Ti O La O O La O Ti O O La O O La O O Ti O La O O La O Ti O O La O", "substrate_atoms": 72, "positions_from_the_learned_potential_A": [[-2.69, 3.94, 6.98], [-3.11, 0.76, 7.35], [-8.9, -3.19, 7.34], [-6.85, 0.02, 8.72], [-10.48, -2.41, 8.35], [-3.26, 2.52, 8.35], [-10.21, -0.62, 9.27], [-5.03, 2.91, 9.27], [-1.85, 2.71, 9.88], [-13.22, -0.64, 12.11], [-5.68, 2.51, 12.57], [-9.58, -0.15, 12.57], [-2.17, 3.18, 13.55], [-7.89, -0.72, 13.55], [-5.77, 0.72, 13.55], [-7.98, -2.51, 14.52], [-4.08, 0.15, 14.52], [-0.44, 0.64, 14.99], [-2.61, 3.82, 17.26], [-3.32, 0.67, 17.72], [-8.74, -3.02, 17.72], [-6.83, 0.0, 18.7], [-10.43, -2.46, 18.7], [-3.23, 2.46, 18.7], [-10.34, -0.67, 19.67], [-4.92, 3.02, 19.67], [-1.73, 2.54, 20.13], [-13.36, -0.38, 22.19], [-5.76, 2.5, 22.94], [-9.74, -0.34, 23.2], [-2.38, 3.27, 23.33], [-7.99, -0.73, 24.16], [-5.9, 0.77, 24.01], [-7.78, -2.54, 25.14], [-4.18, 0.1, 24.9], [-0.76, 0.93, 24.87], [-5.19, -2.42, 6.98], [-9.94, 0.76, 7.35], [-6.4, 3.17, 7.34], [-0.02, 0.02, 8.72], [-3.65, -2.41, 8.35], [-5.75, -3.84, 8.35], [-3.38, -0.62, 9.27], [-7.52, -3.45, 9.27], [-8.68, 2.71, 9.88], [-6.39, -0.64, 12.11], [-8.17, -3.85, 12.57], [-2.75, -0.15, 12.57], [-4.66, -3.18, 13.55], [-1.06, -0.72, 13.55], [-8.26, -5.64, 13.55], [-5.49, 3.85, 14.52], [-10.91, 0.15, 14.52], [-7.27, 0.64, 14.99], [-5.1, -2.54, 17.26], [-10.15, 0.67, 17.72], [-6.25, 3.33, 17.72], [0.0, 0.0, 18.7], [-3.6, -2.46, 18.7], [-10.06, 2.46, 18.7], [-3.51, -0.67, 19.67], [-7.41, -3.33, 19.67], [-8.56, 2.54, 20.13], [-6.63, -0.53, 22.58], [-7.91, -3.76, 23.08], [-3.1, -0.27, 22.78], [-4.71, -3.16, 23.61], [-1.23, -0.56, 23.57], [-8.34, -5.61, 23.83], [-5.45, 4.07, 24.7], [-11.3, -0.21, 25.01], [-7.45, 0.85, 25.39], [-5.77, -2.76, 49.02], [-7.93, 2.77, 48.78], [-3.48, -1.2, 48.13], [-9.78, -5.49, 48.51], [-12.88, -0.62, 48.03], [-11.56, 0.29, 47.32], [-6.96, -3.56, 47.11], [-9.06, 1.99, 46.89], [-4.45, 5.14, 46.61], [-2.48, -0.51, 46.29], [-6.83, 3.51, 45.52], [-8.29, 2.52, 45.22], [-5.48, -2.55, 45.2], [-7.97, -4.25, 44.96], [-12.4, -0.28, 44.54], [-1.12, 0.42, 44.22], [-8.62, 2.29, 43.43], [-6.65, -3.35, 43.12], [-11.09, 0.61, 42.66], [-4.25, 5.28, 42.41], [-1.44, 0.21, 42.37], [-2.84, -0.8, 41.89], [-7.39, 3.12, 41.39], [-5.3, -2.43, 41.24], [-0.63, 0.75, 40.73], [-12.05, -0.06, 40.58], [-7.5, -3.98, 40.08], [-6.09, -2.97, 39.6], [-8.9, 2.1, 39.56], [-6.43, 3.78, 39.32], [-1.99, -0.17, 38.85], [-3.96, 5.47, 38.54], [-5.8, -2.76, 37.75], [-7.76, 2.88, 37.44], [-3.33, -1.07, 36.98], [-0.85, 0.61, 36.73], [-12.98, -0.68, 36.69], [-11.58, 0.33, 36.21], [-7.03, -3.59, 35.72], [-9.12, 1.95, 35.57], [-4.46, 5.13, 35.05], [-2.37, -0.41, 34.9], [-6.92, 3.51, 34.41], [-8.32, 2.5, 33.93], [-5.51, -2.57, 33.89], [-7.99, -4.25, 33.64], [-12.43, -0.3, 33.17], [-1.14, 0.42, 32.86], [-8.64, 2.28, 32.09], [-6.7, -3.38, 31.74], [-11.1, 0.6, 31.35], [-4.31, 5.25, 31.09], [-1.47, 0.2, 31.06], [-2.93, -0.77, 30.74], [-7.27, 3.23, 30.06], [-5.29, -2.47, 29.74], [-0.66, 0.75, 29.43], [-12.11, -0.09, 29.14], [-7.52, -3.95, 28.96], [-6.17, -3.05, 28.27], [-9.3, 1.91, 27.76], [-6.3, 3.9, 28.22], [-1.9, -0.1, 27.57], [-3.97, 5.42, 27.37], [-7.94, 0.42, 49.02], [-5.76, -0.41, 48.78], [-5.65, 1.98, 48.13], [-11.95, -2.31, 48.51], [-10.72, -3.8, 48.03], [-9.39, -2.89, 47.32], [-9.13, -0.38, 47.11], [-6.89, -1.18, 46.89], [-2.28, 1.96, 46.61], [-4.65, 2.67, 46.29], [-4.66, 0.33, 45.52], [-6.12, -0.66, 45.22], [-7.65, 0.63, 45.2], [-10.13, -1.07, 44.96], [-10.23, -3.46, 44.54], [-3.29, 3.6, 44.22], [-6.45, -0.89, 43.43], [-8.82, -0.18, 43.12], [-8.92, -2.57, 42.66], [-2.08, 2.1, 42.41], [-3.61, 3.39, 42.37], [-5.0, 2.38, 41.89], [-5.23, -0.06, 41.39], [-7.46, 0.75, 41.24], [-2.8, 3.93, 40.73], [-9.89, -3.24, 40.58], [-9.66, -0.8, 40.08], [-8.26, 0.21, 39.6], [-6.73, -1.08, 39.56], [-4.26, 0.6, 39.32], [-4.16, 3.01, 38.85], [-1.79, 2.29, 38.54], [-7.96, 0.42, 37.75], [-5.6, -0.29, 37.44], [-5.49, 2.11, 36.98], [-3.02, 3.79, 36.73], [-10.81, -3.86, 36.69], [-9.42, -2.85, 36.21], [-9.19, -0.41, 35.72], [-6.96, -1.23, 35.57], [-2.29, 1.95, 35.05], [-4.54, 2.77, 34.9], [-4.76, 0.33, 34.41], [-6.15, -0.68, 33.93], [-7.68, 0.61, 33.89], [-10.16, -1.07, 33.64], [-10.26, -3.48, 33.17], [-3.3, 3.6, 32.86], [-6.47, -0.89, 32.08], [-8.86, -0.19, 31.74], [-8.94, -2.56, 31.33], [-2.1, 2.09, 31.1], [-3.62, 3.37, 31.06], [-5.06, 2.36, 30.71], [-5.16, -0.01, 29.98], [-7.49, 0.79, 29.66], [-2.81, 3.93, 29.46], [-9.93, -3.25, 29.12], [-9.66, -0.73, 28.85], [-8.31, 0.17, 28.19], [-7.06, -1.33, 27.89], [-4.14, 0.68, 28.17], [-4.07, 3.08, 27.58], [-1.87, 2.32, 27.35]], "relaxed_positions_A": [[-2.69, 3.94, 6.98], [-3.11, 0.76, 7.35], [-8.9, -3.19, 7.34], [-6.85, 0.02, 8.72], [-10.48, -2.41, 8.35], [-3.26, 2.52, 8.35], [-10.21, -0.62, 9.27], [-5.03, 2.91, 9.27], [-1.85, 2.71, 9.88], [-13.22, -0.64, 12.11], [-5.68, 2.51, 12.57], [-9.58, -0.15, 12.57], [-2.17, 3.18, 13.55], [-7.89, -0.72, 13.55], [-5.77, 0.72, 13.55], [-7.98, -2.51, 14.52], [-4.08, 0.15, 14.52], [-0.44, 0.64, 14.99], [-2.61, 3.82, 17.26], [-3.32, 0.67, 17.72], [-8.74, -3.02, 17.72], [-6.83, 0.0, 18.7], [-10.43, -2.46, 18.7], [-3.23, 2.46, 18.7], [-10.34, -0.67, 19.67], [-4.92, 3.02, 19.67], [-1.73, 2.54, 20.13], [-13.29, -0.47, 22.18], [-5.66, 2.49, 22.92], [-9.68, -0.32, 23.1], [-2.29, 3.26, 23.51], [-7.93, -0.74, 24.05], [-5.82, 0.75, 23.96], [-7.77, -2.54, 25.04], [-4.12, 0.07, 24.89], [-0.66, 0.88, 24.88], [-5.19, -2.42, 6.98], [-9.94, 0.76, 7.35], [-6.4, 3.17, 7.34], [-0.02, 0.02, 8.72], [-3.65, -2.41, 8.35], [-5.75, -3.84, 8.35], [-3.38, -0.62, 9.27], [-7.52, -3.45, 9.27], [-8.68, 2.71, 9.88], [-6.39, -0.64, 12.11], [-8.17, -3.85, 12.57], [-2.75, -0.15, 12.57], [-4.66, -3.18, 13.55], [-1.06, -0.72, 13.55], [-8.26, -5.64, 13.55], [-5.49, 3.85, 14.52], [-10.91, 0.15, 14.52], [-7.27, 0.64, 14.99], [-5.1, -2.54, 17.26], [-10.15, 0.67, 17.72], [-6.25, 3.33, 17.72], [0.0, 0.0, 18.7], [-3.6, -2.46, 18.7], [-10.06, 2.46, 18.7], [-3.51, -0.67, 19.67], [-7.41, -3.33, 19.67], [-8.56, 2.54, 20.13], [-6.51, -0.58, 22.52], [-7.88, -3.78, 22.99], [-3.0, -0.31, 22.79], [-4.66, -3.19, 23.68], [-1.14, -0.61, 23.59], [-8.28, -5.62, 23.78], [-5.36, 4.02, 24.72], [-11.2, -0.14, 24.95], [-7.37, 0.8, 25.32], [-5.78, -2.74, 48.99], [-7.94, 2.79, 48.75], [-3.49, -1.18, 48.1], [-9.79, -5.47, 48.48], [-12.89, -0.6, 48.0], [-11.57, 0.3, 47.3], [-6.97, -3.54, 47.08], [-9.07, 2.01, 46.86], [-4.46, 5.15, 46.58], [-2.49, -0.49, 46.26], [-6.83, 3.53, 45.49], [-8.29, 2.54, 45.2], [-5.49, -2.53, 45.18], [-7.97, -4.23, 44.94], [-12.41, -0.26, 44.51], [-1.13, 0.43, 44.2], [-8.63, 2.31, 43.41], [-6.66, -3.34, 43.09], [-11.1, 0.62, 42.63], [-4.25, 5.29, 42.38], [-1.45, 0.22, 42.34], [-2.84, -0.79, 41.87], [-7.4, 3.14, 41.37], [-5.3, -2.41, 41.22], [-0.64, 0.77, 40.7], [-12.06, -0.04, 40.55], [-7.5, -3.96, 40.05], [-6.1, -2.96, 39.57], [-8.91, 2.12, 39.53], [-6.44, 3.8, 39.29], [-2.0, -0.16, 38.82], [-3.97, 5.49, 38.51], [-5.8, -2.75, 37.73], [-7.77, 2.9, 37.41], [-3.33, -1.06, 36.95], [-0.86, 0.63, 36.71], [-12.99, -0.67, 36.66], [-11.59, 0.35, 36.18], [-7.03, -3.58, 35.69], [-9.13, 1.97, 35.54], [-4.47, 5.15, 35.02], [-2.37, -0.4, 34.87], [-6.93, 3.52, 34.39], [-8.33, 2.51, 33.9], [-5.52, -2.55, 33.86], [-8.0, -4.23, 33.61], [-12.44, -0.28, 33.15], [-1.14, 0.43, 32.83], [-8.63, 2.31, 32.04], [-6.71, -3.36, 31.71], [-11.12, 0.6, 31.31], [-4.35, 5.24, 31.05], [-1.48, 0.22, 31.04], [-2.96, -0.74, 30.66], [-7.28, 3.24, 30.08], [-5.3, -2.46, 29.69], [-0.67, 0.77, 29.4], [-12.12, -0.07, 29.14], [-7.52, -3.94, 28.97], [-6.19, -3.04, 28.23], [-9.34, 1.91, 27.67], [-6.36, 3.92, 28.18], [-1.93, -0.11, 27.6], [-4.0, 5.41, 27.32], [-7.95, 0.44, 48.99], [-5.77, -0.39, 48.75], [-5.66, 2.0, 48.1], [-11.96, -2.29, 48.48], [-10.72, -3.78, 48.0], [-9.4, -2.88, 47.3], [-9.13, -0.37, 47.08], [-6.9, -1.17, 46.86], [-2.29, 1.97, 46.58], [-4.66, 2.69, 46.26], [-4.67, 0.35, 45.49], [-6.13, -0.64, 45.2], [-7.65, 0.65, 45.18], [-10.14, -1.05, 44.94], [-10.24, -3.44, 44.51], [-3.3, 3.61, 44.2], [-6.46, -0.87, 43.41], [-8.83, -0.16, 43.09], [-8.93, -2.56, 42.63], [-2.09, 2.11, 42.38], [-3.61, 3.4, 42.34], [-5.01, 2.39, 41.87], [-5.23, -0.04, 41.37], [-7.47, 0.77, 41.22], [-2.81, 3.95, 40.7], [-9.89, -3.22, 40.55], [-9.67, -0.78, 40.05], [-8.27, 0.22, 39.57], [-6.74, -1.06, 39.53], [-4.27, 0.62, 39.29], [-4.17, 3.02, 38.82], [-1.8, 2.31, 38.51], [-7.97, 0.43, 37.73], [-5.6, -0.28, 37.41], [-5.5, 2.12, 36.95], [-3.03, 3.81, 36.71], [-10.82, -3.85, 36.66], [-9.42, -2.83, 36.18], [-9.2, -0.4, 35.69], [-6.96, -1.21, 35.54], [-2.3, 1.97, 35.02], [-4.54, 2.78, 34.87], [-4.76, 0.34, 34.39], [-6.16, -0.67, 33.9], [-7.69, 0.62, 33.86], [-10.17, -1.05, 33.61], [-10.27, -3.46, 33.15], [-3.31, 3.61, 32.83], [-6.47, -0.87, 32.02], [-8.87, -0.17, 31.71], [-8.96, -2.54, 31.3], [-2.11, 2.1, 31.06], [-3.63, 3.38, 31.04], [-5.06, 2.36, 30.6], [-5.2, -0.01, 29.95], [-7.52, 0.8, 29.6], [-2.81, 3.95, 29.45], [-9.94, -3.23, 29.12], [-9.68, -0.71, 28.8], [-8.34, 0.2, 28.13], [-7.09, -1.34, 27.82], [-4.19, 0.65, 28.08], [-4.1, 3.07, 27.64], [-1.91, 2.34, 27.29]], "largest_force_eV_per_A": 0.06}, "run_times": ["structure search with the learned potential PET-MAD and D3 (200 atoms): 645 s on 16 vCPUs (AMD EPYC).", "r²SCAN+rVV10 potentials and edges of a bulk crystal in our DFT code, 2 runs (18 to 32 atoms): 7 to 9 s each on 16 vCPUs (AMD EPYC).", "HSE06 band edges of a bulk crystal in our DFT code (18 atoms): 23 s on 16 vCPUs (Intel Xeon).", "HSE06 band edges of a bulk crystal in our DFT code (32 atoms): 17 s on 60 vCPUs (AMD EPYC).", "r²SCAN+rVV10 relaxation of a slab in our DFT code, 7 runs (72 to 200 atoms): 102 to 1,358 s each on 16 vCPUs (Intel Xeon).", "r²SCAN+rVV10 single point of a slab in our DFT code, 7 runs (72 to 200 atoms): 48 to 630 s each on 16 vCPUs (Intel Xeon)."]}